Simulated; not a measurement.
{"material": "P6₃/mmc PtSb(10-10) on P6₃22 SrTa₄O₁₁(11-20)", "family": "metals on semiconductors and insulators", "design": {"substrate": "SrTa4O11", "film": "PtSb", "fit": 1}, "method": "One abrupt interface between two stoichiometric slabs in vacuum, at 0 K, with the film strained to the substrate. Indices are on the axes of each space group's standard setting. Each crystal was relaxed beforehand in r²SCAN+rVV10 in VASP. The learned potential PET-MAD ranked its faces and endings, and with D3 chose the arrangement, and but for magnetic metals and some other magnets set the film's thinning and inner displacements and each slab's far face, which DFT holds as they are. r²SCAN+rVV10 in our DFT code (PAW, 480 eV, dipole correction) relaxed up to 6 Å on each side of the interface, and the same atoms of each slab alone, for up to three pairs of endings. The values are those of the pair with the highest work of separation less the cost of its two cuts, which is the potential's less what the bare slabs gain in DFT. That pair's bare substrate is then looked up in a table, made once beforehand, of the slabs that this library's calculations relaxed for the same cut of that face. The lowest in the same cell and on the same k-mesh is taken, unless one on another mesh, or in a smaller cell that tiles this one, is clearly lower. Any with more paired anions is passed over. The table's slab is run as it stands, in this cell and on this k-mesh, and here it's 0.21 J/m² lower than the search's own. So the work of separation, the substrate's bare levels and the dipole are that slab's. The bare film is the search's own, and may not be its lowest. The film is then joined to that slab again, as it is wherever under 0.5 J/m² of work is left. On that build the new cell ends within 0.05 J/m² of the first, so the first is reported, with none of its values from that build. The field that carries the joined cell's band edges to the interface is still fitted with the search's own slab. Band edges are those of the unstrained bulk crystals in HSE06, plus any spin–orbit shift, lined up by the atoms' potentials in each slab's middle, and followed to the interface along any field there. The spin–orbit shifts of SrTa₄O₁₁ are from r²SCAN in VASP.", "check_against_measurements": {"summary": "The barriers were compared with published measurements on 249 pairs, whatever face was measured and with a pair's two barriers related by its measured gap, and were 0.45 eV off for electrons and 0.53 for holes (root mean square), with the largest misses on wide gaps. Their differences between two substrates under one metal beat predicting none, though for electrons only narrowly without the gaps of over 5 eV, but those between two metals on one substrate didn't: they were 0.44 eV off against 0.38, though 70% of those measured at 0.2 eV or more had the right sign. The works were compared with those of 62 pairs, mostly from liquid drops on ceramics or glass and then raised by 28% (the median by which the solid metals' calculated surface energies exceed their liquids' measured surface tensions), and were 0.76 J/m² too high on average, most of all on nitrides, SiC and diamond, and their differences were worse than predicting none (1.04 against 0.54 J/m²). The dipole is unchecked. Where two metals' barriers were calculated to differ by 0.65 eV or more, the measured difference was typically a third of that, so a ranking of metals is the calculation's, and may not hold in real contacts. The 25 electron barriers that were calculated at 0.6 eV or less, with 1.5 eV or more for holes, were 0.5 eV too low on average. About a fifth of the library was added after this comparison: most of its magnets, ordered alloys and semimetals, every crystal of over 24 atoms, and those with Pr, Nd or a noble gas. Eleven electron barriers with those metals, seven of them Cr's, were then 0.77 eV off, or 0.43 without Cr on BN, which was 2.2 eV too low. Three more were stopped unfinished.", "properties": {"electron barrier": {"bar": "missed, with an error in a change of substrate of 0.63 eV, against a bar of 0.40 and 1.31 for predicting no change", "least_change_taken_as_resolved": "0.65 eV"}, "hole barrier": {"bar": "missed, with an error in a change of substrate of 0.80 eV, against a bar of 0.40 and 1.71 for predicting no change", "least_change_taken_as_resolved": "0.8 eV"}}, "failed": {"a barrier's change between two metals on one substrate": "an error of 0.44 eV, against a bar of 0.40 and 0.38 for predicting no change", "work of separation": "an error in a change of 1.04 J/m², against a bar of 0.45 and 0.54 for predicting no change"}}, "known_limit": "Against measurements of liquid metals on crystals with a gap, this method's works of separation did worse than predicting no change. They are those of ideal, clean faces, and can be many times the measured ones, above all on diamond, SiC and nitrides.", "warnings": ["Only those faces of SrTa₄O₁₁ that have small cells were tried, so it may have one of lower energy.", "Nothing tests how far the two crystals would react in time, or whether this interface could be grown. Other faces, endings or oxygen contents can give very different values."], "caution": "Some of these results are doubtful; see the notes after them.", "substrate": {"formula": "SrTa4O11", "space_group": "P6_322", "lattice_lengths_A": [6.243, 6.243, 12.349], "face": "(11-20)", "cells_in_the_ending": 1, "outer_planes_before_relaxing": "TaO₄, Sr₂Ta₂O₄ at 0.9 Å, TaO₄ at 1.6 Å, Ta₂O₂ at 1.9 Å (the cut goes through a plane of Ta₃O₆, and leaves it partly filled, with TaO₄)", "on_the_relaxed_bare_face": "each element's outermost atom lies at a depth of 0.0 Å for O, 1.2 Å for Ta and 1.5 Å for Sr", "hse06_gap_eV": 4.9, "r2scan_rvv10_gap_without_spin_orbit_coupling_eV": 4.09, "spin_orbit_coupling_included": true, "bare_ionisation_energy_eV": 7.58, "bare_electron_affinity_eV": 2.68}, "film": {"formula": "PtSb", "space_group": "P6_3/mmc", "lattice_lengths_A": [4.16, 4.16, 5.52], "face": "(10-10)", "cells_in_the_ending": 1, "outer_planes_before_relaxing": "Sb, Pt₂ at 1.2 Å, Sb at 2.4 Å", "on_the_relaxed_bare_face": "each element's outermost atom lies at a depth of 0.0 Å for Sb and 1.2 Å for Pt", "note": "The lattice lengths are the unstrained crystal's, and the bare levels the strained film's.", "bare_work_function_eV": 4.66}, "fit": "6 cells of PtSb(10-10) on 1 of SrTa₄O₁₁(11-20), with [0001] along [1-100], in 133.5 Å² and 288 atoms; the film is strained by −1.1% and −2.1% in the plane and +1.7% along its normal", "values": {"electron_barrier_eV": 1.93, "hole_barrier_eV": 2.97, "work_of_separation_J_per_m2": 0.43, "shortest_distance_across_A": 1.97, "interface_dipole_eV": 0.05}, "standard_errors": {"work_of_separation_J_per_m2": 0.01, "shortest_distance_across_A": 0.05}, "definitions": {"electron_barrier_eV": "The substrate's conduction edge less the Fermi level.", "hole_barrier_eV": "The Fermi level less the substrate's valence edge.", "work_of_separation_J_per_m2": "The energy to part the interface into two relaxed slabs, with the film still strained.", "shortest_distance_across_A": "The shortest distance between an atom of the substrate and one of the film.", "interface_dipole_eV": "How far joining raises the film's levels against the substrate's, from where a common vacuum level puts them.", "standard_errors": "Rough allowances for tied endings or joined cells, a field in a slab, charge in r²SCAN's bands or a semimetal's gap on the k-mesh. They aren't statistical, and leave out the method's own error."}, "search": ["the learned potential PET-MAD, with D3's dispersion, relaxed 30 placings of 3 pairs of endings, and has a work of separation of 0.71 J/m² for this one, against its own bare slabs", "SrTa₄O₁₁ ends, before relaxing and in one cell of its face, in TaO₄, Sr₂Ta₂O₄ at 0.9 Å, TaO₄ at 1.6 Å, Ta₂O₂ at 1.9 Å (the cut goes through a plane of Ta₃O₆, and leaves it partly filled, with TaO₄)", "PtSb ends, before relaxing and in one cell of its face, in Sb, Pt₂ at 1.2 Å, Sb at 2.4 Å"], "other_endings": ["with SrTa₄O₁₁ ending in O₃, Ta₃O₂ at 0.5 Å, O₄ at 0.9 Å, Sr₂Ta₂O₄ at 1.5 Å (the cut goes through a plane of O₆, and leaves it partly filled, with O₃), the search's own cells rank 0.10 J/m² behind in the same DFT, and that pair was taken no further", "with SrTa₄O₁₁ ending in Ta₂O₂, O₆ at 0.6 Å, Ta₃O₂ at 1.2 Å, O₄ at 1.5 Å (the cut goes through a plane of Ta₃O₄, and leaves it partly filled, with Ta₂O₂), the search's own cells rank 0.17 J/m² behind in the same DFT, and that pair was taken no further"], "bonding": "shortest distance across 1.97 Å (Sb–O, the film's atom first); contacts within 1.17 times their covalent radii and 0.7 Å of both atoms' shortest: Sb–O 1.5 per nm² at 1.97–2.03 Å, Sb–Ta 1.5 per nm² at 2.92–2.97 Å, Pt–Ta 1.5 per nm² at 3.01–3.20 Å, Sb–Sr 1.5 per nm² at 3.12–3.15 Å, Pt–Sr 1.5 per nm² at 3.78–3.81 Å", "structure": {"cell_A": [[10.814, 0.0, 0.0], [0.0, 12.349, 0.0], [0.0, 0.0, 48.0]], "symbols": "O O Ta Ta O O O O O O Ta Ta O O Ta O O O O Sr Sr Ta Ta O O O O O O O O Ta O O Ta Ta O O O O O O Ta Ta O O Ta O O O O Sr Sr Ta Ta O O O O O O O O Ta O O Ta Ta O O O O O O Ta Ta O O Ta O O O O Sr Sr Ta Ta O O O O O O O O Ta O O Ta Ta O O O O O O Ta Ta O O Ta O O O O Sr Sr Ta Ta O O O O O O O O Ta O O Ta Ta O O O O O O Ta Ta O O Ta O O O O Sr Sr Ta Ta O O O O O O O O Ta O O Ta Ta O O O O O O Ta Ta O O Ta O O O O Sr Sr Ta Ta O O O O O O O O Ta Sb Pt Pt Sb Sb Pt Pt Sb Sb Pt Pt Sb Sb Pt Pt Sb Sb Pt Pt Sb Sb Pt Pt Sb Sb Pt Pt Sb Sb Pt Pt Sb Sb Pt Pt Sb Sb Pt Pt Sb Sb Pt Pt Sb Sb Pt Pt Sb Sb Pt Pt Sb Sb Pt Pt Sb Sb Pt Pt Sb Sb Pt Pt Sb Sb Pt Pt Sb Sb Pt Pt Sb Sb Pt Pt Sb Sb Pt Pt Sb Sb Pt Pt Sb Sb Pt Pt Sb Sb Pt Pt Sb Sb Pt Pt Sb", "substrate_atoms": 192, "positions_from_the_learned_potential_A": [[8.73, 7.57, 7.14], [2.03, 4.92, 7.0], [8.78, 6.13, 8.17], [1.93, 6.27, 8.16], [10.76, 6.16, 8.49], [1.9, 8.2, 8.02], [8.76, 4.19, 7.99], [2.82, 1.15, 7.68], [7.8, 11.06, 7.83], [5.34, 0.02, 8.24], [7.13, 0.04, 8.82], [3.54, 12.29, 8.81], [7.7, 1.8, 8.63], [2.98, 10.53, 8.66], [10.78, 0.02, 9.49], [6.93, 6.25, 8.9], [3.68, 6.19, 9.02], [10.37, 1.72, 8.8], [0.31, 10.62, 8.9], [1.66, 3.03, 8.63], [8.95, 9.31, 9.12], [1.79, 9.23, 9.66], [8.83, 3.13, 9.61], [1.79, 0.53, 9.88], [8.98, 6.78, 10.01], [1.67, 5.4, 9.92], [8.95, 11.9, 9.9], [0.35, 8.09, 10.31], [10.28, 4.21, 10.3], [4.03, 0.09, 10.72], [6.68, 12.23, 10.71], [10.75, 6.11, 10.74], [2.99, 8.12, 10.67], [7.61, 4.27, 10.6], [3.31, 6.11, 10.92], [7.1, 6.24, 10.79], [5.27, 6.2, 11.17], [7.27, 8.12, 11.31], [3.47, 4.24, 11.37], [8.72, 1.86, 11.23], [1.96, 10.52, 11.25], [10.79, 0.05, 11.46], [2.02, 0.03, 11.88], [8.76, 12.35, 11.89], [2.34, 1.9, 12.03], [8.45, 10.45, 11.97], [5.38, 12.35, 12.18], [1.4, 6.25, 12.13], [9.63, 6.03, 12.28], [5.09, 1.91, 12.4], [5.72, 10.44, 12.42], [7.24, 3.15, 12.89], [3.55, 9.22, 12.88], [7.21, 9.23, 12.91], [3.59, 3.1, 12.92], [7.2, 0.49, 12.99], [3.62, 6.61, 12.94], [7.19, 5.78, 12.88], [3.59, 11.85, 12.99], [5.74, 8.08, 13.58], [5.07, 4.27, 13.58], [9.48, 0.0, 13.73], [1.33, 0.0, 13.73], [5.41, 6.17, 13.85], [8.48, 8.08, 13.92], [2.34, 4.27, 13.92], [8.88, 6.17, 14.08], [1.94, 6.17, 14.08], [10.81, 6.17, 14.5], [2.0, 8.08, 14.5], [8.81, 4.27, 14.5], [3.41, 1.91, 14.54], [7.41, 10.44, 14.54], [5.41, 0.0, 14.54], [7.34, 0.0, 14.96], [3.47, 0.0, 14.96], [7.74, 1.91, 15.12], [3.07, 10.44, 15.12], [10.81, 0.0, 15.19], [6.74, 6.17, 15.31], [4.07, 6.17, 15.31], [10.48, 1.91, 15.46], [0.34, 10.44, 15.46], [1.8, 3.09, 16.08], [9.01, 9.26, 16.08], [1.8, 9.26, 16.08], [9.01, 3.09, 16.08], [1.8, 0.43, 16.08], [9.01, 6.6, 16.08], [1.8, 5.75, 16.08], [9.01, 11.92, 16.08], [0.34, 8.08, 16.7], [10.48, 4.27, 16.7], [4.07, 0.0, 16.85], [6.74, 0.0, 16.85], [10.81, 6.17, 16.97], [3.07, 8.08, 17.04], [7.74, 4.27, 17.04], [3.47, 6.17, 17.2], [7.34, 6.17, 17.2], [5.41, 6.17, 17.62], [7.41, 8.08, 17.62], [3.41, 4.27, 17.62], [8.81, 1.91, 17.66], [2.0, 10.44, 17.66], [10.81, 0.0, 17.66], [1.94, 0.0, 18.08], [8.88, 0.0, 18.08], [2.34, 1.91, 18.24], [8.48, 10.44, 18.24], [5.41, 0.0, 18.31], [1.33, 6.17, 18.43], [9.48, 6.17, 18.43], [5.07, 1.91, 18.58], [5.74, 10.44, 18.58], [7.21, 3.09, 19.2], [3.6, 9.26, 19.2], [7.21, 9.26, 19.2], [3.6, 3.09, 19.2], [7.21, 0.43, 19.2], [3.6, 6.6, 19.2], [7.21, 5.75, 19.2], [3.6, 11.92, 19.2], [5.74, 8.08, 19.82], [5.07, 4.27, 19.82], [9.48, 0.0, 19.97], [1.33, 0.0, 19.97], [5.41, 6.17, 20.09], [8.48, 8.08, 20.16], [2.34, 4.27, 20.16], [8.88, 6.17, 20.32], [1.94, 6.17, 20.32], [0.0, 6.18, 20.62], [2.0, 8.12, 20.74], [8.83, 4.23, 20.75], [3.38, 1.92, 20.79], [7.42, 10.44, 20.79], [5.4, 0.0, 20.81], [7.35, 12.34, 21.21], [3.45, 0.02, 21.19], [7.77, 1.89, 21.37], [3.06, 10.47, 21.37], [10.8, 12.34, 21.43], [6.75, 6.14, 21.58], [4.08, 6.21, 21.58], [10.49, 1.9, 21.72], [0.34, 10.45, 21.71], [1.77, 3.11, 22.29], [9.07, 9.25, 22.25], [1.76, 9.24, 22.28], [9.06, 3.09, 22.28], [1.78, 0.43, 22.36], [9.02, 6.62, 22.27], [1.81, 5.73, 22.28], [9.02, 11.91, 22.37], [0.36, 8.09, 22.98], [10.47, 4.25, 22.98], [4.0, 0.09, 23.12], [6.67, 0.02, 23.05], [0.01, 6.17, 23.44], [3.14, 8.15, 23.26], [7.7, 4.2, 23.26], [3.36, 6.28, 23.48], [7.48, 6.08, 23.47], [5.41, 6.19, 23.9], [7.43, 8.14, 23.79], [3.44, 4.23, 23.84], [8.8, 1.9, 23.94], [2.05, 10.43, 23.91], [0.07, 12.34, 24.02], [2.14, 12.27, 24.37], [9.09, 0.08, 24.48], [2.31, 1.93, 24.7], [8.54, 10.49, 24.73], [5.46, 0.02, 24.51], [1.47, 6.11, 24.58], [9.35, 6.24, 24.57], [5.05, 1.96, 24.82], [5.79, 10.41, 24.73], [7.15, 3.06, 25.29], [3.69, 9.31, 25.33], [7.17, 9.25, 25.21], [3.66, 3.14, 25.27], [7.01, 0.4, 25.65], [3.67, 6.67, 25.46], [7.15, 5.71, 25.45], [3.83, 11.91, 25.49], [5.81, 8.14, 26.06], [5.01, 4.27, 26.13], [9.44, 0.29, 26.32], [1.44, 12.12, 26.16], [5.41, 6.19, 26.04], [10.64, 10.35, 41.0], [9.29, 0.06, 39.75], [1.17, 0.07, 39.75], [2.53, 2.12, 38.65], [10.64, 0.06, 37.4], [9.28, 2.12, 36.19], [1.18, 2.12, 36.19], [2.53, 0.07, 34.97], [10.64, 10.36, 33.79], [9.28, 0.07, 32.6], [1.18, 0.07, 32.58], [2.57, 2.12, 31.32], [10.63, 0.08, 30.19], [9.29, 10.39, 29.06], [1.15, 10.34, 29.14], [2.39, 0.02, 27.87], [5.23, 10.35, 41.0], [3.88, 0.06, 39.75], [6.57, 0.07, 39.75], [7.93, 2.12, 38.65], [5.23, 0.06, 37.4], [3.88, 2.12, 36.19], [6.58, 2.12, 36.19], [7.93, 0.07, 34.97], [5.23, 10.36, 33.79], [3.89, 0.08, 32.53], [6.57, 0.06, 32.52], [7.88, 2.12, 31.37], [5.24, 0.06, 30.04], [3.87, 10.3, 28.91], [6.59, 10.34, 28.83], [7.97, 0.11, 27.7], [10.64, 2.12, 41.0], [9.29, 4.18, 39.75], [1.17, 4.18, 39.75], [2.53, 6.24, 38.65], [10.64, 4.18, 37.4], [9.28, 6.24, 36.19], [1.18, 6.24, 36.19], [2.53, 4.18, 34.97], [10.64, 2.12, 33.79], [9.28, 4.19, 32.58], [1.19, 4.17, 32.6], [2.57, 6.23, 31.36], [10.64, 4.19, 30.19], [9.29, 2.13, 29.12], [1.16, 2.12, 29.04], [2.41, 4.15, 27.72], [5.23, 2.12, 41.0], [3.88, 4.18, 39.75], [6.57, 4.18, 39.75], [7.93, 6.24, 38.65], [5.23, 4.18, 37.4], [3.88, 6.24, 36.19], [6.58, 6.24, 36.19], [7.93, 4.18, 34.97], [5.23, 2.12, 33.79], [3.89, 4.17, 32.51], [6.57, 4.18, 32.52], [7.89, 6.25, 31.37], [5.22, 4.18, 29.99], [3.88, 2.13, 28.79], [6.59, 2.17, 28.9], [8.14, 4.25, 27.96], [10.64, 6.24, 41.0], [9.29, 8.29, 39.75], [1.17, 8.3, 39.75], [2.53, 10.35, 38.65], [10.64, 8.3, 37.4], [9.28, 10.36, 36.19], [1.18, 10.36, 36.19], [2.53, 8.3, 34.97], [10.64, 6.24, 33.79], [9.28, 8.31, 32.59], [1.19, 8.28, 32.59], [2.58, 10.36, 31.39], [10.67, 8.29, 30.2], [9.31, 6.29, 29.09], [1.18, 6.19, 29.06], [2.34, 8.25, 27.92], [5.23, 6.24, 41.0], [3.88, 8.29, 39.75], [6.57, 8.3, 39.75], [7.93, 10.35, 38.65], [5.23, 8.3, 37.4], [3.88, 10.36, 36.19], [6.58, 10.36, 36.19], [7.93, 8.3, 34.97], [5.23, 6.24, 33.79], [3.9, 8.29, 32.52], [6.57, 8.32, 32.52], [7.89, 10.37, 31.33], [5.23, 8.29, 30.0], [3.9, 6.21, 28.82], [6.58, 6.27, 28.79], [8.13, 8.34, 27.79]], "relaxed_positions_A": [[8.73, 7.57, 7.14], [2.03, 4.92, 7.0], [8.78, 6.13, 8.17], [1.93, 6.27, 8.16], [10.76, 6.16, 8.49], [1.9, 8.2, 8.02], [8.76, 4.19, 7.99], [2.82, 1.15, 7.68], [7.8, 11.06, 7.83], [5.34, 0.02, 8.24], [7.13, 0.04, 8.82], [3.54, 12.29, 8.81], [7.7, 1.8, 8.63], [2.98, 10.53, 8.66], [10.78, 0.02, 9.49], [6.93, 6.25, 8.9], [3.68, 6.19, 9.02], [10.37, 1.72, 8.8], [0.31, 10.62, 8.9], [1.66, 3.03, 8.63], [8.95, 9.31, 9.12], [1.79, 9.23, 9.66], [8.83, 3.13, 9.61], [1.79, 0.53, 9.88], [8.98, 6.78, 10.01], [1.67, 5.4, 9.92], [8.95, 11.9, 9.9], [0.35, 8.09, 10.31], [10.28, 4.21, 10.3], [4.03, 0.09, 10.72], [6.68, 12.23, 10.71], [10.75, 6.11, 10.74], [2.99, 8.12, 10.67], [7.61, 4.27, 10.6], [3.31, 6.11, 10.92], [7.1, 6.24, 10.79], [5.27, 6.2, 11.17], [7.27, 8.12, 11.31], [3.47, 4.24, 11.37], [8.72, 1.86, 11.23], [1.96, 10.52, 11.25], [10.79, 0.05, 11.46], [2.02, 0.03, 11.88], [8.76, 12.35, 11.89], [2.34, 1.9, 12.03], [8.45, 10.45, 11.97], [5.38, 12.35, 12.18], [1.4, 6.25, 12.13], [9.63, 6.03, 12.28], [5.09, 1.91, 12.4], [5.72, 10.44, 12.42], [7.24, 3.15, 12.89], [3.55, 9.22, 12.88], [7.21, 9.23, 12.91], [3.59, 3.1, 12.92], [7.2, 0.49, 12.99], [3.62, 6.61, 12.94], [7.19, 5.78, 12.88], [3.59, 11.85, 12.99], [5.74, 8.08, 13.58], [5.07, 4.27, 13.58], [9.48, 0.0, 13.73], [1.33, 0.0, 13.73], [5.41, 6.17, 13.85], [8.48, 8.08, 13.92], [2.34, 4.27, 13.92], [8.88, 6.17, 14.08], [1.94, 6.17, 14.08], [10.81, 6.17, 14.5], [2.0, 8.08, 14.5], [8.81, 4.27, 14.5], [3.41, 1.91, 14.54], [7.41, 10.44, 14.54], [5.41, 0.0, 14.54], [7.34, 0.0, 14.96], [3.47, 0.0, 14.96], [7.74, 1.91, 15.12], [3.07, 10.44, 15.12], [10.81, 0.0, 15.19], [6.74, 6.17, 15.31], [4.07, 6.17, 15.31], [10.48, 1.91, 15.46], [0.34, 10.44, 15.46], [1.8, 3.09, 16.08], [9.01, 9.26, 16.08], [1.8, 9.26, 16.08], [9.01, 3.09, 16.08], [1.8, 0.43, 16.08], [9.01, 6.6, 16.08], [1.8, 5.75, 16.08], [9.01, 11.92, 16.08], [0.34, 8.08, 16.7], [10.48, 4.27, 16.7], [4.07, 0.0, 16.85], [6.74, 0.0, 16.85], [10.81, 6.17, 16.97], [3.07, 8.08, 17.04], [7.74, 4.27, 17.04], [3.47, 6.17, 17.2], [7.34, 6.17, 17.2], [5.41, 6.17, 17.62], [7.41, 8.08, 17.62], [3.41, 4.27, 17.62], [8.81, 1.91, 17.66], [2.0, 10.44, 17.66], [10.81, 0.0, 17.66], [1.94, 0.0, 18.08], [8.88, 0.0, 18.08], [2.34, 1.91, 18.24], [8.48, 10.44, 18.24], [5.41, 0.0, 18.31], [1.33, 6.17, 18.43], [9.48, 6.17, 18.43], [5.07, 1.91, 18.58], [5.74, 10.44, 18.58], [7.21, 3.09, 19.2], [3.6, 9.26, 19.2], [7.21, 9.26, 19.2], [3.6, 3.09, 19.2], [7.21, 0.43, 19.2], [3.6, 6.6, 19.2], [7.21, 5.75, 19.2], [3.6, 11.92, 19.2], [5.74, 8.08, 19.82], [5.07, 4.27, 19.82], [9.48, 0.0, 19.97], [1.33, 0.0, 19.97], [5.41, 6.17, 20.09], [8.48, 8.08, 20.16], [2.34, 4.27, 20.16], [8.88, 6.17, 20.32], [1.94, 6.17, 20.32], [0.01, 6.18, 20.63], [1.99, 8.12, 20.73], [8.85, 4.23, 20.73], [3.39, 1.92, 20.79], [7.42, 10.44, 20.79], [5.39, 0.01, 20.77], [7.36, 12.34, 21.19], [3.45, 0.01, 21.18], [7.76, 1.89, 21.37], [3.07, 10.46, 21.37], [10.8, 12.35, 21.45], [6.77, 6.15, 21.56], [4.08, 6.2, 21.57], [10.5, 1.91, 21.7], [0.34, 10.44, 21.7], [1.78, 3.11, 22.3], [9.07, 9.26, 22.27], [1.77, 9.25, 22.28], [9.07, 3.1, 22.28], [1.78, 0.44, 22.35], [9.03, 6.62, 22.27], [1.82, 5.73, 22.27], [9.01, 11.92, 22.37], [0.37, 8.1, 23.0], [10.47, 4.26, 23.0], [3.99, 0.09, 23.12], [6.64, -0.03, 23.01], [0.01, 6.17, 23.45], [3.15, 8.15, 23.24], [7.7, 4.2, 23.24], [3.37, 6.28, 23.47], [7.48, 6.08, 23.46], [5.43, 6.2, 23.9], [7.42, 8.14, 23.79], [3.48, 4.23, 23.82], [8.82, 1.9, 23.92], [2.06, 10.42, 23.9], [0.08, 12.34, 23.98], [2.14, 12.28, 24.36], [9.09, 0.09, 24.49], [2.31, 1.94, 24.69], [8.57, 10.49, 24.73], [5.47, 0.02, 24.5], [1.5, 6.11, 24.57], [9.34, 6.24, 24.56], [5.06, 1.95, 24.82], [5.81, 10.42, 24.77], [7.16, 3.05, 25.29], [3.71, 9.3, 25.32], [7.19, 9.26, 25.22], [3.67, 3.13, 25.26], [7.06, 0.43, 25.55], [3.7, 6.7, 25.45], [7.15, 5.66, 25.43], [3.82, 11.9, 25.48], [5.86, 8.12, 26.08], [4.99, 4.28, 26.15], [9.47, 0.32, 26.31], [1.43, 12.1, 26.15], [5.43, 6.19, 26.03], [10.65, 10.35, 41.06], [9.3, 0.06, 39.81], [1.18, 0.06, 39.81], [2.54, 2.12, 38.71], [10.65, 0.06, 37.46], [9.3, 2.12, 36.26], [1.19, 2.12, 36.25], [2.54, 0.06, 35.03], [10.65, 10.35, 33.85], [9.3, 0.07, 32.65], [1.21, 0.07, 32.63], [2.61, 2.11, 31.36], [10.66, 0.07, 30.22], [9.31, 10.39, 29.12], [1.18, 10.35, 29.15], [2.44, 0.01, 27.82], [5.25, 10.35, 41.06], [3.9, 0.06, 39.81], [6.59, 0.06, 39.81], [7.95, 2.12, 38.71], [5.24, 0.06, 37.46], [3.89, 2.12, 36.26], [6.6, 2.12, 36.25], [7.95, 0.06, 35.03], [5.25, 10.35, 33.85], [3.92, 0.06, 32.59], [6.58, 0.06, 32.6], [7.9, 2.12, 31.42], [5.27, 0.05, 30.06], [3.89, 10.3, 28.96], [6.61, 10.3, 28.91], [8.04, 0.1, 27.73], [10.65, 2.12, 41.06], [9.3, 4.17, 39.81], [1.18, 4.18, 39.81], [2.54, 6.24, 38.71], [10.65, 4.18, 37.46], [9.3, 6.24, 36.26], [1.19, 6.24, 36.25], [2.54, 4.18, 35.03], [10.65, 2.12, 33.85], [9.3, 4.2, 32.63], [1.22, 4.17, 32.65], [2.59, 6.23, 31.41], [10.65, 4.18, 30.25], [9.31, 2.12, 29.15], [1.19, 2.11, 29.09], [2.36, 4.11, 27.74], [5.25, 2.12, 41.06], [3.9, 4.17, 39.81], [6.59, 4.18, 39.81], [7.95, 6.24, 38.71], [5.24, 4.18, 37.46], [3.89, 6.24, 36.26], [6.6, 6.24, 36.25], [7.95, 4.18, 35.03], [5.25, 2.12, 33.85], [3.91, 4.17, 32.57], [6.59, 4.18, 32.62], [7.89, 6.25, 31.43], [5.25, 4.18, 30.04], [3.91, 2.14, 28.88], [6.63, 2.17, 28.96], [8.2, 4.25, 27.97], [10.65, 6.24, 41.06], [9.3, 8.29, 39.81], [1.18, 8.3, 39.81], [2.54, 10.35, 38.71], [10.65, 8.29, 37.46], [9.3, 10.35, 36.26], [1.19, 10.35, 36.25], [2.54, 8.3, 35.03], [10.65, 6.24, 33.85], [9.28, 8.3, 32.65], [1.2, 8.27, 32.64], [2.61, 10.35, 31.42], [10.69, 8.29, 30.25], [9.31, 6.3, 29.17], [1.2, 6.16, 29.13], [2.3, 8.23, 27.93], [5.25, 6.24, 41.06], [3.9, 8.29, 39.81], [6.59, 8.3, 39.81], [7.95, 10.35, 38.71], [5.24, 8.29, 37.46], [3.89, 10.35, 36.26], [6.6, 10.35, 36.25], [7.95, 8.3, 35.03], [5.25, 6.24, 33.85], [3.91, 8.29, 32.61], [6.58, 8.31, 32.58], [7.89, 10.36, 31.38], [5.24, 8.28, 30.05], [3.9, 6.2, 28.85], [6.6, 6.27, 28.8], [8.2, 8.36, 27.81]], "largest_force_eV_per_A": 0.044}, "notes_on_the_results": {"warnings": ["SrTa₄O₁₁'s bare levels, and so the dipole, are those of its partly filled plane, and may be far from a real surface's. So may the line-up, where the crystals hardly bond.", "Alone, the slab of SrTa₄O₁₁ has rearranged, moving an atom of O by 2.9 Å. Its bare levels are that slab's, and the work is measured against it.", "The two joined cells are within 0.1 J/m² of each other, so either may form. The standard errors allow half of the differences between their values.", "The comparison with measurements had each search's own bare slabs and joined cell, so it doesn't test a work that is found this way."]}, "run_times": ["structure search with the learned potential PET-MAD and D3 (288 atoms): 1,146 s on 16 vCPUs (Intel Xeon).", "r²SCAN+rVV10 potentials and edges of a bulk crystal in our DFT code (32 atoms): 9 s on 16 vCPUs (AMD EPYC).", "HSE06 band edges of a bulk crystal in our DFT code (32 atoms): 24 s on 60 vCPUs (AMD EPYC).", "r²SCAN+rVV10 relaxation of a slab in our DFT code, 10 runs (96 to 288 atoms): 174 to 4,117 s each on 16 vCPUs (AMD EPYC).", "r²SCAN+rVV10 single point of a slab in our DFT code, 3 runs (288 atoms): 404 to 618 s each on 60 vCPUs (AMD EPYC, Intel Xeon).", "r²SCAN+rVV10 single point of a slab in our DFT code, 4 runs (96 to 192 atoms): 124 to 263 s each on 16 vCPUs (AMD EPYC).", "r²SCAN+rVV10 single point of the table's slab in our DFT code (192 atoms): 289 s on 16 vCPUs (Intel Xeon).", "r²SCAN+rVV10 single point of a slab in our DFT code, 2 runs (288 atoms): 976 to 1,575 s each on 32 vCPUs (Intel Xeon).", "r²SCAN+rVV10 single point of a slab in our DFT code, 2 runs (96 to 192 atoms): 349 to 792 s each on 16 vCPUs (Intel Xeon).", "potentials and band edges of a bulk crystal in our DFT code, in r²SCAN+rVV10 (32 atoms): 18 s on 16 vCPUs (AMD EPYC).", "search of a film's placings with the learned potential PET-MAD and D3 (288 atoms): 198 s on 16 vCPUs (Intel Xeon).", "r²SCAN+rVV10 relaxation of a slab in our DFT code (288 atoms): 962 s on 32 vCPUs (AMD EPYC).", "HSE06 band edges of SrTa₄O₁₁, at listed points and over the zone, in our DFT code (32 atoms): 130 s on 16 vCPUs (Intel Xeon)."]}